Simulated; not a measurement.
{"material": "P4₂/mbc PdSe(001) on P-4m2 InGaAs₂(001) [zincblende (100)]", "family": "junctions of semiconductors and insulators", "design": {"substrate": "InGaAs2", "film": "PdSe", "fit": 1}, "method": "One abrupt interface between two stoichiometric slabs in vacuum, at 0 K, with the film strained to the substrate. Indices are on the axes of each space group's standard setting. Each crystal was relaxed beforehand in r²SCAN+rVV10 in VASP. The learned potential PET-MAD ranked its faces and endings, and with D3 chose the arrangement, and but for magnetic metals and some other magnets set the film's thinning and inner displacements and each slab's far face, which DFT holds as they are. r²SCAN+rVV10 in our DFT code (PAW, 480 eV, dipole correction) relaxed up to 6 Å on each side of the interface, and the same atoms of each slab alone, for up to three pairs of endings. The values are those of the pair with the highest work of separation less the cost of its two cuts, which is the potential's less what the bare slabs gain in DFT. A further search with PET-MAD and D3 then tried InGaAs₂(001) with endings that keep alternate atoms of a plane, as on a chessboard. Its best pair of endings was relaxed in the same way, with its next if that was within 0.5 J/m², unless the potential put them over 1.5 J/m² behind the first search's best. They're ranked against single points of the first search's leading pair on that build, whose relaxed bare film they use where they share it. In that ranking the cuts' costs are from the bare slabs' DFT energies. Any lead of under 0.4 J/m² then counts as a tie, as does one against a further pair that rests on the cost of a slab whose two faces are unlike. Band edges are those of the unstrained bulk crystals in HSE06, plus any spin–orbit shift, lined up by the atoms' potentials in each slab's middle, and followed to the interface along any field there. The spin–orbit shifts of InGaAs₂ and PdSe are from r²SCAN in VASP.", "check_against_measurements": {"summary": "The valence offsets were compared with published measurements on 103 pairs, whatever face was measured, and the conduction offsets on 40, many of them derived from measured gaps. They were 0.91 and 0.93 eV off (root mean square). Half of the valence offsets were within 0.38 eV, but 19 missed by over 1 eV, and the worst by 3.9 eV. Sorted afterwards, those with a face that is said to be made neutral by a partly filled plane, or with a warning of a field, did no better than predicting no change, and those with a gap of over 6 eV were about 1.2 eV off. The work and the dipole are unchecked. About a fifth of the library was added after this comparison: most of its magnets, ordered alloys and semimetals, every crystal of over 24 atoms, and those with Pr, Nd or a noble gas.", "properties": {"valence offset": {"bar": "missed, with a mean error in a change of 0.92 eV, against a bar of 0.35 and 1.76 for predicting no change", "least_change_taken_as_resolved": "0.95 eV"}, "conduction offset": {"bar": "missed, with a mean error in a change of 0.70 eV, against a bar of 0.35 and 1.42 for predicting no change", "least_change_taken_as_resolved": "0.95 eV"}}}, "warnings": ["Under this face, InGaAs₂'s ordered cell has planes with unlike shares of In and Ga, where a random alloy's are alike. So its bare levels and the values belong to this ordering and ending, and needn't be the alloy's.", "InGaAs₂ is a small ordered cell, which stands for a crystal whose mixed atoms are usually disordered. Its gap and band edges may differ from a random one's by a few tenths of an eV.", "Only those faces of PdSe that have small cells were tried, so it may have one of lower energy.", "Nothing tests how far the two crystals would react in time, or whether this interface could be grown. Other faces, endings or oxygen contents can give very different values."], "caution": "Some of these results are doubtful; see the notes after them.", "substrate": {"formula": "InGaAs2", "space_group": "P-4m2", "lattice_lengths_A": [4.129, 4.129, 5.929], "face": "(001)", "cells_in_the_ending": 2, "outer_planes_before_relaxing": "In, As₂ at 1.6 Å, Ga₂ at 3.0 Å", "on_the_relaxed_bare_face": "each element's outermost atom lies at a depth of 0.0 Å for In, 0.3 Å for As and 1.8 Å for Ga", "hse06_gap_eV": 0.56, "r2scan_rvv10_gap_without_spin_orbit_coupling_eV": 0.33, "spin_orbit_coupling_included": true, "bare_ionisation_energy_eV": 4.52, "bare_electron_affinity_eV": 3.96}, "film": {"formula": "PdSe", "space_group": "P4_2/mbc", "lattice_lengths_A": [11.649, 11.649, 7.026], "face": "(001)", "cells_in_the_ending": 1, "outer_planes_before_relaxing": "Pd₄, Pd₄Se₈ at 1.7 Å, Se₄ at 1.9 Å (the cut goes through a plane of Pd₈, and leaves it partly filled, with Pd₄)", "on_the_relaxed_bare_face": "each element's outermost atom lies at a depth of 0.0 Å for Pd and 0.5 Å for Se", "note": "The lattice lengths are the unstrained crystal's, and the bare levels the strained film's.", "hse06_gap_eV": 0.89, "r2scan_rvv10_gap_without_spin_orbit_coupling_eV": 0.36, "spin_orbit_coupling_included": true, "bare_ionisation_energy_eV": 5.89, "bare_electron_affinity_eV": 5.0}, "fit": "1 cell of PdSe(001) on 8 of InGaAs₂(001), with [010] along [110], in 136.4 Å² and 296 atoms; the film is strained by +0.2% and +0.2% in the plane and −0.1% along its normal", "values": {"valence_offset_eV": -0.47, "conduction_offset_eV": -0.14, "work_of_separation_J_per_m2": null, "shortest_distance_across_A": 2.41, "interface_dipole_eV": 0.9, "alignment": "between types I and II, as the two conduction edges are nearly level"}, "standard_errors": {"work_of_separation_J_per_m2": null, "valence_offset_eV": 0.11, "conduction_offset_eV": 0.11, "interface_dipole_eV": 0.56, "shortest_distance_across_A": 0.01}, "definitions": {"valence_offset_eV": "The film's valence edge less the substrate's.", "conduction_offset_eV": "The film's conduction edge less the substrate's.", "work_of_separation_J_per_m2": "The energy to part the interface into two relaxed slabs, with the film still strained.", "shortest_distance_across_A": "The shortest distance between an atom of the substrate and one of the film.", "interface_dipole_eV": "How far joining raises the film's levels against the substrate's, from where a common vacuum level puts them.", "standard_errors": "Rough allowances for tied endings, a field in a slab, charge in r²SCAN's bands or a semimetal's gap on the k-mesh. They aren't statistical, and leave out the method's own error."}, "search": ["InGaAs₂(001) is made neutral by a partly filled outer plane, and ends, before relaxing and in 2 cells of its face, in In, As₂ at 1.6 Å, Ga₂ at 3.0 Å", "PdSe ends, before relaxing and in one cell of its face, in Pd₄, Pd₄Se₈ at 1.7 Å, Se₄ at 1.9 Å (the cut goes through a plane of Pd₈, and leaves it partly filled, with Pd₄)", "InGaAs₂'s indices are on its ordered cell's axes, and its (001) is the (100) face of its parent zincblende"], "other_endings": null, "bonding": "shortest distance across 2.41 Å (Pd–As, the film's atom first); contacts within 1.17 times their covalent radii and 0.7 Å of both atoms' shortest: Pd–As 5.9 per nm² at 2.41–2.85 Å, Pd–Ga 0.7 per nm² at 2.49 Å, Se–In 3.7 per nm² at 2.62–2.73 Å, Pd–In 3.7 per nm² at 2.69–2.85 Å", "structure": {"cell_A": [[8.257, 8.257, 0.0], [-8.257, 8.257, 0.0], [0.0, 0.0, 60.48]], "symbols": "In As As Ga Ga As As In In As As Ga Ga As As In In As As Ga Ga As As In In As As Ga Ga As As In In As As Ga Ga As As In In As As Ga Ga As As In In As As Ga Ga As As In In As As Ga Ga As As In In As As Ga Ga As As In In As As Ga Ga As As In In As As Ga Ga As As In In As As Ga Ga As As In In As As Ga Ga As As In In As As Ga Ga As As In In As As Ga Ga As As In In As As Ga Ga As As In Pd Pd Pd Pd Se Se Se Se Pd Pd Pd Pd Se Se Se Se Se Se Se Se Pd Pd Pd Pd Pd Pd Pd Pd Se Se Se Se Pd Pd Pd Pd Se Se Se Se Se Se Se Se Pd Pd Pd Pd Pd Pd Pd Pd Se Se Se Se Pd Pd Pd Pd Se Se Se Se Se Se Se Se Pd Pd Pd Pd Pd Pd Pd Pd Se Se Se Se Pd Pd Pd Pd Se Se Se Se Se Se Se Se Pd Pd Pd Pd Pd Pd Pd Pd Se Se Se Se Pd Pd Pd Pd Se Se Se Se Se Se Se Se Pd Pd Pd Pd Pd Pd Pd Pd Se Se Se Se Pd Pd Pd Pd Se Se Se Se Se Se Se Se Pd Pd Pd Pd Pd Pd Pd Pd Se Se Se Se Pd Pd Pd Pd Se Se Se Se Se Se Se Se Pd Pd Pd Pd", "substrate_atoms": 128, "positions_from_the_learned_potential_A": [[-0.0, 0.0, 6.94], [0.0, 5.79, 7.19], [0.0, 2.47, 7.19], [-2.07, 6.19, 8.64], [6.19, 10.32, 8.64], [2.08, 4.13, 10.04], [-2.08, 4.13, 10.04], [0.0, 0.0, 11.64], [0.0, 4.13, 11.64], [0.0, 6.19, 13.24], [0.0, 2.06, 13.24], [-2.06, 6.19, 14.6], [-2.06, 2.06, 14.6], [2.06, 4.13, 15.96], [-2.06, 4.13, 15.96], [0.0, 0.0, 17.57], [0.0, 4.13, 17.57], [0.0, 6.19, 19.17], [0.0, 2.06, 19.17], [-2.06, 6.19, 20.53], [-2.06, 2.06, 20.53], [2.06, 4.13, 21.89], [-2.06, 4.13, 21.89], [0.0, 0.0, 23.5], [0.0, 4.13, 23.5], [0.04, 6.18, 25.08], [-0.03, 2.1, 25.07], [-1.99, 6.33, 26.42], [6.11, 10.37, 26.34], [2.31, 4.1, 27.91], [-2.93, 3.85, 28.07], [-0.07, 3.84, 28.98], [-4.13, 4.13, 6.94], [-4.13, 9.92, 7.19], [-4.13, 6.6, 7.19], [-6.19, 10.32, 8.64], [2.06, 14.45, 8.64], [-2.05, 8.26, 10.04], [-6.2, 8.26, 10.04], [-4.13, 4.13, 11.64], [-4.13, 8.26, 11.64], [-4.13, 10.32, 13.24], [-4.13, 6.19, 13.24], [2.06, 2.06, 14.6], [-6.19, 6.19, 14.6], [-2.06, 8.26, 15.96], [-6.19, 8.26, 15.96], [-4.13, 4.13, 17.57], [-4.13, 8.26, 17.57], [-4.13, 10.32, 19.17], [-4.13, 6.19, 19.17], [2.06, 2.06, 20.53], [-6.19, 6.19, 20.53], [-2.06, 8.26, 21.89], [-6.19, 8.26, 21.89], [-4.13, 4.13, 23.5], [-4.13, 8.26, 23.5], [-4.14, 10.32, 25.09], [-4.08, 6.19, 25.11], [2.04, 2.14, 26.45], [2.07, 14.32, 26.45], [-1.87, 8.43, 27.77], [-6.44, 8.22, 27.67], [-4.18, 8.29, 28.98], [4.13, 4.13, 6.94], [4.13, 9.92, 7.19], [4.13, 6.6, 7.19], [2.06, 10.32, 8.64], [2.06, 6.19, 8.64], [6.21, 8.26, 10.04], [2.05, 8.26, 10.04], [4.13, 4.13, 11.64], [4.13, 8.26, 11.64], [4.13, 10.32, 13.24], [4.13, 6.19, 13.24], [2.06, 10.32, 14.6], [2.06, 6.19, 14.6], [6.19, 8.26, 15.96], [2.06, 8.26, 15.96], [4.13, 4.13, 17.57], [4.13, 8.26, 17.57], [4.13, 10.32, 19.17], [4.13, 6.19, 19.17], [2.06, 10.32, 20.53], [2.06, 6.19, 20.53], [6.19, 8.26, 21.89], [2.06, 8.26, 21.89], [4.13, 4.13, 23.5], [4.13, 8.26, 23.5], [4.01, 10.3, 25.07], [4.18, 6.21, 25.14], [1.96, 10.34, 26.5], [2.08, 6.08, 26.49], [6.43, 8.34, 27.71], [1.76, 8.2, 27.82], [4.09, 8.45, 28.97], [-0.0, 8.26, 6.94], [0.0, 14.05, 7.19], [0.0, 10.73, 7.19], [-2.07, 14.45, 8.64], [-2.06, 10.32, 8.64], [2.08, 12.38, 10.04], [-2.08, 12.38, 10.04], [0.0, 8.26, 11.64], [0.0, 12.39, 11.64], [0.0, 14.45, 13.24], [-0.0, 10.32, 13.24], [-2.06, 14.45, 14.6], [-2.06, 10.32, 14.6], [2.06, 12.39, 15.96], [-2.06, 12.39, 15.96], [0.0, 8.26, 17.57], [0.0, 12.39, 17.57], [0.0, 14.45, 19.17], [-0.0, 10.32, 19.17], [-2.06, 14.45, 20.53], [-2.06, 10.32, 20.53], [2.06, 12.39, 21.89], [-2.06, 12.39, 21.89], [0.0, 8.26, 23.5], [0.0, 12.39, 23.5], [0.01, 14.43, 25.09], [-0.03, 10.34, 25.08], [-1.99, 14.3, 26.55], [-2.07, 10.58, 26.44], [2.38, 12.33, 27.91], [-2.27, 12.38, 28.07], [0.09, 12.37, 29.31], [-0.67, 10.28, 53.52], [-1.99, 12.63, 53.54], [-0.96, 7.33, 53.16], [6.52, 7.35, 53.18], [-3.93, 11.88, 52.39], [1.26, 11.09, 52.39], [-0.64, 1.07, 52.44], [-2.04, 5.35, 52.41], [-3.63, 7.26, 52.17], [2.73, 5.41, 52.09], [-7.32, 7.41, 52.21], [2.85, 9.3, 52.09], [1.27, 7.38, 52.28], [-5.45, 8.94, 52.45], [4.31, 7.33, 52.25], [-5.5, 5.73, 52.47], [-2.05, 9.14, 52.0], [-0.65, 13.8, 52.01], [4.64, 10.96, 52.15], [0.95, 3.74, 52.15], [-2.88, 10.82, 50.43], [0.22, 12.15, 50.43], [-0.64, 4.65, 50.51], [6.25, 10.05, 50.52], [2.07, 2.14, 50.6], [3.55, 12.57, 50.61], [-0.31, 8.13, 50.51], [5.91, 6.59, 50.5], [-0.75, 13.85, 48.9], [-1.89, 9.13, 48.9], [1.06, 3.76, 48.99], [4.56, 10.97, 48.99], [-7.31, 7.37, 48.76], [2.83, 9.22, 48.8], [-3.58, 7.35, 48.76], [2.79, 5.5, 48.8], [4.41, 7.35, 48.77], [-5.46, 5.77, 48.81], [1.2, 7.38, 48.78], [-5.44, 8.95, 48.81], [1.09, 10.91, 48.56], [-3.73, 12.07, 48.56], [-1.88, 5.6, 48.59], [-0.76, 0.87, 48.6], [-0.61, 10.06, 47.03], [-2.03, 12.93, 47.03], [0.13, 2.54, 47.03], [-2.76, 3.93, 47.03], [-0.28, 6.62, 47.03], [5.9, 8.11, 47.03], [-4.71, 10.43, 47.03], [2.08, 12.55, 47.03], [-3.7, 12.03, 45.45], [1.06, 10.95, 45.45], [-0.76, 0.87, 45.45], [-1.88, 5.6, 45.45], [-3.58, 7.35, 45.27], [2.81, 5.5, 45.28], [-7.31, 7.37, 45.27], [2.82, 9.23, 45.29], [1.22, 7.37, 45.28], [-5.44, 8.95, 45.26], [4.4, 7.35, 45.28], [-5.45, 5.77, 45.27], [-1.86, 9.11, 45.1], [-0.77, 13.87, 45.1], [4.58, 10.93, 45.1], [1.04, 3.8, 45.1], [-2.75, 10.78, 43.52], [0.12, 12.2, 43.52], [-0.62, 4.69, 43.52], [6.25, 10.04, 43.52], [2.06, 2.2, 43.52], [3.56, 12.52, 43.52], [-0.26, 8.1, 43.52], [5.89, 6.63, 43.52], [-0.77, 13.87, 41.94], [-1.86, 9.11, 41.94], [1.05, 3.8, 41.94], [4.58, 10.93, 41.94], [-7.31, 7.37, 41.77], [2.82, 9.23, 41.76], [-3.58, 7.36, 41.77], [2.8, 5.5, 41.76], [4.4, 7.36, 41.76], [-5.45, 5.77, 41.78], [1.22, 7.37, 41.76], [-5.44, 8.95, 41.77], [1.06, 10.95, 41.59], [-3.69, 12.03, 41.59], [-1.88, 5.6, 41.59], [-0.76, 0.87, 41.59], [-0.61, 10.06, 40.01], [-2.03, 12.93, 40.01], [0.13, 2.54, 40.01], [-2.76, 3.93, 40.01], [-0.28, 6.62, 40.01], [5.9, 8.11, 40.01], [-4.71, 10.43, 40.01], [2.08, 12.55, 40.01], [-3.7, 12.03, 38.43], [1.06, 10.95, 38.43], [-0.76, 0.87, 38.43], [-1.88, 5.6, 38.43], [-3.58, 7.35, 38.25], [2.81, 5.5, 38.26], [-7.31, 7.37, 38.25], [2.82, 9.23, 38.27], [1.22, 7.37, 38.27], [-5.44, 8.95, 38.25], [4.4, 7.35, 38.26], [-5.45, 5.77, 38.25], [-1.86, 9.11, 38.08], [-0.77, 13.87, 38.08], [4.58, 10.93, 38.08], [1.04, 3.8, 38.08], [-2.75, 10.78, 36.5], [0.12, 12.2, 36.5], [-0.62, 4.69, 36.5], [6.25, 10.04, 36.5], [2.06, 2.2, 36.5], [3.56, 12.52, 36.5], [-0.26, 8.1, 36.5], [5.89, 6.63, 36.5], [-0.75, 13.87, 34.93], [-1.87, 9.1, 34.94], [1.05, 3.79, 34.95], [4.57, 10.93, 34.93], [-7.3, 7.36, 34.72], [2.8, 9.24, 34.73], [-3.58, 7.36, 34.73], [2.82, 5.49, 34.71], [4.38, 7.36, 34.78], [-5.44, 5.76, 34.72], [1.22, 7.36, 34.74], [-5.44, 8.97, 34.74], [1.04, 10.96, 34.57], [-3.64, 12.06, 34.58], [-1.87, 5.6, 34.59], [-0.8, 0.83, 34.62], [-0.62, 9.99, 33.01], [-1.97, 12.92, 33.01], [0.03, 2.57, 33.11], [-2.79, 3.93, 33.02], [-0.29, 6.64, 33.0], [5.84, 8.14, 33.04], [-4.59, 10.46, 33.01], [2.0, 12.58, 32.94], [-3.6, 12.02, 31.41], [1.0, 10.9, 31.42], [-0.89, 0.97, 31.5], [-1.89, 5.62, 31.43], [-3.63, 7.33, 31.46], [2.85, 5.41, 31.44], [-7.31, 7.47, 31.49], [2.79, 9.19, 31.44], [1.24, 7.29, 31.25], [-5.46, 9.09, 31.22], [4.4, 7.28, 31.3], [-5.56, 5.82, 31.14], [-1.85, 9.08, 31.07], [-0.83, 14.08, 31.12], [4.28, 11.15, 31.14], [1.16, 3.67, 31.3], [-1.9, 5.89, 28.85], [6.07, 10.4, 29.67], [-0.15, 8.19, 29.43], [0.02, 0.44, 29.2]], "relaxed_positions_A": [[-0.0, 0.0, 6.94], [0.0, 5.79, 7.19], [0.0, 2.47, 7.19], [-2.07, 6.19, 8.64], [6.19, 10.32, 8.64], [2.08, 4.13, 10.04], [-2.08, 4.13, 10.04], [0.0, 0.0, 11.64], [0.0, 4.13, 11.64], [0.0, 6.19, 13.24], [0.0, 2.06, 13.24], [-2.06, 6.19, 14.6], [-2.06, 2.06, 14.6], [2.06, 4.13, 15.96], [-2.06, 4.13, 15.96], [0.0, 0.0, 17.57], [0.0, 4.13, 17.57], [0.0, 6.19, 19.17], [0.0, 2.06, 19.17], [-2.06, 6.19, 20.53], [-2.06, 2.06, 20.53], [2.06, 4.13, 21.89], [-2.06, 4.13, 21.89], [0.0, 0.0, 23.5], [0.0, 4.13, 23.5], [0.03, 6.17, 25.09], [-0.05, 2.1, 25.08], [-2.01, 6.36, 26.44], [6.08, 10.35, 26.34], [2.32, 4.08, 27.92], [-3.04, 3.84, 28.01], [-0.06, 3.93, 29.05], [-4.13, 4.13, 6.94], [-4.13, 9.92, 7.19], [-4.13, 6.6, 7.19], [-6.19, 10.32, 8.64], [2.06, 14.45, 8.64], [-2.05, 8.26, 10.04], [-6.2, 8.26, 10.04], [-4.13, 4.13, 11.64], [-4.13, 8.26, 11.64], [-4.13, 10.32, 13.24], [-4.13, 6.19, 13.24], [2.06, 2.06, 14.6], [-6.19, 6.19, 14.6], [-2.06, 8.26, 15.96], [-6.19, 8.26, 15.96], [-4.13, 4.13, 17.57], [-4.13, 8.26, 17.57], [-4.13, 10.32, 19.17], [-4.13, 6.19, 19.17], [2.06, 2.06, 20.53], [-6.19, 6.19, 20.53], [-2.06, 8.26, 21.89], [-6.19, 8.26, 21.89], [-4.13, 4.13, 23.5], [-4.13, 8.26, 23.5], [-4.15, 10.31, 25.1], [-4.08, 6.2, 25.11], [2.01, 2.13, 26.46], [2.09, 14.33, 26.45], [-1.89, 8.45, 27.77], [-6.45, 8.2, 27.69], [-4.2, 8.31, 29.02], [4.13, 4.13, 6.94], [4.13, 9.92, 7.19], [4.13, 6.6, 7.19], [2.06, 10.32, 8.64], [2.06, 6.19, 8.64], [6.21, 8.26, 10.04], [2.05, 8.26, 10.04], [4.13, 4.13, 11.64], [4.13, 8.26, 11.64], [4.13, 10.32, 13.24], [4.13, 6.19, 13.24], [2.06, 10.32, 14.6], [2.06, 6.19, 14.6], [6.19, 8.26, 15.96], [2.06, 8.26, 15.96], [4.13, 4.13, 17.57], [4.13, 8.26, 17.57], [4.13, 10.32, 19.17], [4.13, 6.19, 19.17], [2.06, 10.32, 20.53], [2.06, 6.19, 20.53], [6.19, 8.26, 21.89], [2.06, 8.26, 21.89], [4.13, 4.13, 23.5], [4.13, 8.26, 23.5], [4.0, 10.29, 25.05], [4.18, 6.2, 25.13], [1.97, 10.28, 26.49], [2.09, 6.06, 26.48], [6.38, 8.32, 27.68], [1.75, 8.16, 27.81], [4.05, 8.47, 28.99], [-0.0, 8.26, 6.94], [0.0, 14.05, 7.19], [0.0, 10.73, 7.19], [-2.07, 14.45, 8.64], [-2.06, 10.32, 8.64], [2.08, 12.38, 10.04], [-2.08, 12.38, 10.04], [0.0, 8.26, 11.64], [0.0, 12.39, 11.64], [0.0, 14.45, 13.24], [0.0, 10.32, 13.24], [-2.06, 14.45, 14.6], [-2.06, 10.32, 14.6], [2.06, 12.39, 15.96], [-2.06, 12.39, 15.96], [0.0, 8.26, 17.57], [0.0, 12.39, 17.57], [0.0, 14.45, 19.17], [0.0, 10.32, 19.17], [-2.06, 14.45, 20.53], [-2.06, 10.32, 20.53], [2.06, 12.39, 21.89], [-2.06, 12.39, 21.89], [0.0, 8.26, 23.5], [0.0, 12.39, 23.5], [0.03, 14.42, 25.09], [-0.04, 10.34, 25.08], [-1.99, 14.29, 26.51], [-2.08, 10.57, 26.43], [2.41, 12.3, 27.87], [-2.21, 12.39, 28.05], [0.13, 12.37, 29.38], [-0.67, 10.3, 53.55], [-1.98, 12.65, 53.57], [-0.95, 7.35, 53.19], [6.53, 7.37, 53.21], [-3.92, 11.9, 52.42], [1.27, 11.11, 52.42], [-0.63, 1.09, 52.47], [-2.03, 5.37, 52.44], [-3.62, 7.28, 52.21], [2.74, 5.43, 52.13], [-7.31, 7.43, 52.24], [2.86, 9.32, 52.12], [1.28, 7.4, 52.31], [-5.44, 8.96, 52.49], [4.32, 7.35, 52.29], [-5.49, 5.75, 52.5], [-2.04, 9.16, 52.03], [-0.64, 13.82, 52.04], [4.65, 10.98, 52.18], [0.96, 3.76, 52.18], [-2.87, 10.84, 50.46], [0.23, 12.17, 50.46], [-0.64, 4.67, 50.54], [6.26, 10.07, 50.55], [2.08, 2.16, 50.64], [3.55, 12.59, 50.64], [-0.3, 8.15, 50.54], [5.92, 6.61, 50.53], [-0.74, 13.87, 48.93], [-1.88, 9.15, 48.93], [1.07, 3.78, 49.02], [4.57, 10.99, 49.02], [-7.31, 7.39, 48.79], [2.83, 9.24, 48.83], [-3.58, 7.37, 48.8], [2.8, 5.52, 48.83], [4.42, 7.37, 48.81], [-5.45, 5.79, 48.84], [1.21, 7.4, 48.82], [-5.43, 8.97, 48.84], [1.1, 10.93, 48.59], [-3.72, 12.09, 48.59], [-1.87, 5.62, 48.63], [-0.75, 0.89, 48.63], [-0.6, 10.08, 47.06], [-2.02, 12.95, 47.06], [0.14, 2.56, 47.06], [-2.76, 3.95, 47.06], [-0.28, 6.64, 47.06], [5.91, 8.13, 47.06], [-4.7, 10.45, 47.06], [2.08, 12.57, 47.06], [-3.69, 12.05, 45.48], [1.07, 10.97, 45.48], [-0.75, 0.89, 45.48], [-1.87, 5.62, 45.49], [-3.57, 7.37, 45.3], [2.81, 5.52, 45.31], [-7.3, 7.39, 45.3], [2.83, 9.25, 45.32], [1.23, 7.39, 45.32], [-5.43, 8.97, 45.3], [4.41, 7.37, 45.31], [-5.44, 5.79, 45.3], [-1.85, 9.13, 45.14], [-0.77, 13.89, 45.13], [4.59, 10.95, 45.13], [1.05, 3.82, 45.13], [-2.75, 10.8, 43.55], [0.13, 12.22, 43.55], [-0.61, 4.71, 43.55], [6.26, 10.06, 43.55], [2.07, 2.22, 43.55], [3.57, 12.54, 43.55], [-0.25, 8.12, 43.55], [5.9, 6.65, 43.55], [-0.77, 13.89, 41.97], [-1.85, 9.13, 41.97], [1.05, 3.82, 41.97], [4.59, 10.95, 41.97], [-7.3, 7.39, 41.81], [2.83, 9.25, 41.79], [-3.57, 7.38, 41.8], [2.81, 5.52, 41.79], [4.41, 7.38, 41.79], [-5.44, 5.79, 41.81], [1.23, 7.39, 41.79], [-5.43, 8.97, 41.81], [1.07, 10.97, 41.62], [-3.69, 12.05, 41.63], [-1.87, 5.62, 41.62], [-0.75, 0.89, 41.62], [-0.6, 10.08, 40.04], [-2.02, 12.95, 40.04], [0.14, 2.56, 40.04], [-2.76, 3.95, 40.04], [-0.28, 6.64, 40.04], [5.91, 8.13, 40.04], [-4.7, 10.45, 40.04], [2.08, 12.57, 40.04], [-3.69, 12.05, 38.46], [1.07, 10.97, 38.46], [-0.75, 0.89, 38.47], [-1.87, 5.62, 38.47], [-3.57, 7.37, 38.28], [2.81, 5.52, 38.29], [-7.3, 7.39, 38.28], [2.83, 9.25, 38.3], [1.23, 7.39, 38.3], [-5.43, 8.97, 38.28], [4.41, 7.37, 38.3], [-5.44, 5.79, 38.28], [-1.85, 9.13, 38.12], [-0.77, 13.89, 38.11], [4.59, 10.95, 38.11], [1.05, 3.82, 38.11], [-2.75, 10.8, 36.54], [0.13, 12.22, 36.54], [-0.61, 4.71, 36.53], [6.26, 10.06, 36.54], [2.07, 2.22, 36.54], [3.57, 12.54, 36.53], [-0.25, 8.12, 36.54], [5.9, 6.65, 36.53], [-0.73, 13.9, 34.96], [-1.86, 9.12, 34.96], [1.07, 3.82, 34.99], [4.58, 10.96, 34.95], [-7.29, 7.39, 34.74], [2.82, 9.26, 34.74], [-3.59, 7.38, 34.77], [2.83, 5.52, 34.74], [4.4, 7.39, 34.8], [-5.43, 5.78, 34.75], [1.24, 7.38, 34.77], [-5.43, 9.0, 34.75], [1.07, 10.98, 34.59], [-3.62, 12.1, 34.61], [-1.86, 5.64, 34.61], [-0.79, 0.85, 34.64], [-0.59, 9.99, 33.03], [-1.95, 12.98, 33.02], [0.0, 2.63, 33.15], [-2.77, 3.97, 33.02], [-0.28, 6.7, 33.03], [5.87, 8.13, 33.05], [-4.57, 10.51, 33.03], [2.05, 12.6, 32.95], [-3.58, 12.07, 31.44], [1.07, 10.88, 31.46], [-0.88, 1.02, 31.52], [-1.92, 5.7, 31.47], [-3.65, 7.44, 31.51], [2.84, 5.45, 31.47], [-7.28, 7.55, 31.55], [2.88, 9.2, 31.47], [1.25, 7.35, 31.28], [-5.48, 9.2, 31.23], [4.45, 7.26, 31.29], [-5.55, 5.9, 31.17], [-1.83, 9.13, 31.07], [-0.78, 14.13, 31.12], [4.35, 11.19, 31.12], [1.14, 3.74, 31.37], [-1.97, 5.82, 28.87], [6.05, 10.39, 29.57], [-0.16, 8.17, 29.43], [-0.04, 0.31, 29.22]], "largest_force_eV_per_A": 0.066}, "notes_on_the_results": {"known_limit": "No atom of PdSe moved so far in the joined cell, so that slab may have rearranged differently there, or not at all.", "warnings": ["InGaAs₂'s bare levels, and so the dipole, are those of its partly filled plane, and may be far from a real surface's. So may the line-up, where the crystals hardly bond.", "Alone, the slab of PdSe has states deep in its gap, as a face that isn't fully reconstructed does. Its bare levels, the dipole and the work may therefore be far from a real surface's, and so may the line-up where the crystals hardly bond.", "The joined cell has next to no gap in r²SCAN, so the offsets depend on how the states there are filled.", "The joined cell has rearranged, moving an atom of Pd in PdSe by 3.0 Å, and another search could end elsewhere.", "The crystals have begun to react or mix, and the values include that. These atoms have lost at least half of their shortest bonds to their own crystal, and are bonded to the other: 2 Pd of PdSe (from Se to As).", "Alone, the slab of PdSe has rearranged, moving an atom of Pd by 3.9 Å, much as in the joined cell. Its bare levels are that slab's, and the work is measured against it.", "Another arrangement ties with the reported one, so its values could have come first."], "why_null": "Values of other_endings and work_of_separation_J_per_m2 that aren't known to be sound are left out."}, "run_times": ["structure search with the learned potential PET-MAD and D3 (296 atoms): 1,107 s on 16 vCPUs (AMD EPYC).", "r²SCAN+rVV10 potentials and edges of a bulk crystal in our DFT code, 2 runs (4 to 48 atoms): 6 to 15 s each on 16 vCPUs (AMD EPYC).", "HSE06 band edges of a bulk crystal in our DFT code (4 atoms): 7 s on 16 vCPUs (AMD EPYC).", "HSE06 band edges of a bulk crystal in our DFT code (48 atoms): 32 s on 60 vCPUs (AMD EPYC).", "r²SCAN+rVV10 relaxation of a slab in our DFT code, 2 runs (296 atoms): 1,742 to 2,391 s each on 60 vCPUs (Intel Xeon).", "r²SCAN+rVV10 single point of a slab in our DFT code, 2 runs (296 atoms): 580 to 593 s each on 60 vCPUs (Intel Xeon).", "r²SCAN+rVV10 relaxation of a slab in our DFT code, 3 runs (128 to 168 atoms): 175 to 1,885 s each on 16 vCPUs (AMD EPYC, Intel Xeon).", "r²SCAN+rVV10 single point of a slab in our DFT code, 3 runs (128 to 168 atoms): 106 to 354 s each on 16 vCPUs (AMD EPYC, Intel Xeon).", "r²SCAN+rVV10 relaxation of a slab in our DFT code, with no result as it stopped with an error, 4 runs: 554 to 1,078 s each on 16 vCPUs (AMD EPYC, Intel Xeon).", "r²SCAN+rVV10 single point of a slab in our DFT code, with no result as it stopped with an error, 4 runs: 708 to 869 s each on 16 vCPUs (AMD EPYC, Intel Xeon).", "structure search with the learned potential PET-MAD and D3 (296 atoms): 727 s on 16 vCPUs (Intel Xeon).", "r²SCAN+rVV10 single point of a slab in our DFT code, 2 runs (168 to 296 atoms): 454 to 725 s each on 16 vCPUs (Intel Xeon).", "r²SCAN+rVV10 single point of a slab in our DFT code, 3 runs (128 atoms): 165 to 307 s each on 8 vCPUs (AMD EPYC, Intel Xeon).", "potentials and band edges of a bulk crystal in our DFT code, in r²SCAN+rVV10, 2 runs (4 to 48 atoms): 9 to 15 s each on 16 vCPUs (Intel Xeon).", "r²SCAN+rVV10 relaxation of a slab in our DFT code, 2 runs (296 atoms): 621 to 975 s each on 32 vCPUs (AMD EPYC, Intel Xeon).", "r²SCAN+rVV10 single point of a slab in our DFT code, 2 runs (296 atoms): 248 to 406 s each on 32 vCPUs (AMD EPYC, Intel Xeon).", "r²SCAN+rVV10 relaxation of a slab in our DFT code, 2 runs (128 atoms): 181 to 234 s each on 16 vCPUs (AMD EPYC).", "energies of bare slabs, with their faces cut and relaxed, in the learned potential PET-MAD with D3, 2 runs (128 atoms): 31 to 32 s each on 4 vCPUs (AMD EPYC).", "HSE06 band edges of InGaAs₂, at listed points and over the zone, in our DFT code (4 atoms): 11 s on 16 vCPUs (Intel Xeon).", "HSE06 band edges of PdSe, at listed points and over the zone, in our DFT code (48 atoms): 74 s on 16 vCPUs (AMD EPYC)."]}